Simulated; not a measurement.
{"material": "amorphous Si₆₅Al₂₇Y₈ oxide", "family": "silicate, aluminate and oxynitride glasses", "design": {"Al": 27, "Mg": 0, "Sr": 0, "La": 0, "Y": 8, "Sc": 0, "Ta": 0, "Ti": 0, "nitrogen": 0}, "nominal_atomic_percent": {"Si": 23.01, "Al": 9.56, "Y": 2.83, "O": 64.6}, "method": "One small cell of this glass, which a learned potential quenched from the melt. r²SCAN in the DFT code relaxed the atoms without spin, in a cell whose volume the potential had set, and HSE06 was run on the result. A gap lies between a cell's highest filled and lowest empty levels at Γ, so tail and defect states count. The formation energy is from the elements' crystals and O₂ and N₂ molecules, with no correction. The quench is many orders of magnitude faster than any real melt's, and the glass has no hydrogen or pores, so a deposited film may be denser or lighter. This composition may crystallise or unmix when it is really melted.", "check_against_measurements": "None of these values has been checked against measurements.", "atoms_in_the_cell": {"Al": 8, "O": 51, "Si": 18, "Y": 2}, "shows_crystalline_order": false, "formation_energy_ev_per_atom": -3.016, "r2scan_gap_ev": 4.701, "hse06_gap_ev": 5.815, "relaxation": {"converged": true, "steps": 7, "energy_change_ev": -0.105, "largest_force_left_ev_per_angstrom": 0.021}, "structure_from_the_learned_potential": {"cubic_cell_side_angstrom": 10.402, "positions_angstrom": {"Al": [[1.792, 6.02, 0.889], [10.148, 6.741, 3.395], [8.937, 5.71, 1.413], [4.455, 4.813, 1.991], [6.445, 7.364, 7.623], [7.159, 10.327, 4.406], [2.179, 2.998, 0.69], [8.937, 7.989, 9.333]], "O": [[8.063, 7.819, 7.927], [8.538, 2.812, 9.133], [7.487, 2.25, 6.749], [0.976, 5.921, 4.412], [7.388, 1.626, 4.125], [9.165, 1.519, 0.843], [0.972, 4.133, 6.467], [8.811, 4.084, 1.028], [7.492, 4.186, 4.987], [7.591, 4.678, 7.621], [0.349, 8.012, 8.947], [6.369, 9.29, 3.134], [3.959, 1.147, 8.054], [5.311, 2.71, 5.329], [1.371, 6.615, 6.897], [5.883, 5.26, 1.017], [3.457, 3.692, 7.584], [2.683, 8.111, 8.684], [5.934, 10.203, 5.607], [9.319, 9.756, 2.214], [0.234, 6.223, 1.72], [4.394, 6.126, 3.169], [2.009, 1.754, 1.891], [7.022, 10.36, 0.875], [1.614, 5.819, 9.576], [1.49, 0.008, 8.102], [4.475, 9.577, 1.059], [5.17, 8.464, 7.378], [3.251, 9.851, 6.182], [2.012, 1.815, 6.416], [2.61, 9.645, 2.799], [0.402, 8.305, 3.771], [5.833, 2.946, 8.692], [3.042, 3.805, 4.951], [6.225, 7.742, 1.212], [1.873, 9.676, 0.241], [4.539, 8.084, 4.85], [3.365, 1.368, 4.061], [6.759, 6.511, 5.964], [2.745, 4.636, 1.374], [5.892, 6.581, 9.099], [8.754, 9.689, 4.711], [2.67, 7.486, 1.482], [8.459, 6.391, 3.015], [0.704, 0.514, 3.897], [8.191, 6.659, 0.08], [9.136, 9.519, 10.062], [9.355, 5.806, 5.968], [4.699, 3.335, 2.832], [3.547, 2.748, 10.066], [0.613, 3.16, 10.323]], "Si": [[1.588, 6.916, 8.45], [2.136, 0.819, 3.161], [7.345, 3.128, 8.115], [4.132, 2.801, 4.216], [2.715, 0.59, 7.174], [1.553, 9.221, 9.147], [4.224, 2.664, 8.635], [8.674, 0.014, 0.883], [7.823, 5.286, 6.143], [4.771, 9.202, 6.033], [9.986, 9.734, 3.697], [2.403, 3.372, 6.386], [6.457, 6.482, 0.158], [6.931, 2.649, 5.254], [2.95, 9.091, 1.3], [0.544, 5.578, 5.944], [9.433, 2.932, 0.114], [6.008, 9.324, 1.544]], "Y": [[2.747, 7.43, 3.896], [6.257, 7.009, 3.757]]}}, "structure_relaxed_by_dft": {"cubic_cell_side_angstrom": 10.402, "positions_angstrom": {"Al": [[1.796, 6.028, 0.866], [10.153, 6.738, 3.391], [8.937, 5.722, 1.404], [4.459, 4.81, 1.98], [6.461, 7.329, 7.632], [7.167, 10.318, 4.422], [2.178, 3.0, 0.678], [8.914, 8.042, 9.332]], "O": [[8.069, 7.816, 7.919], [8.54, 2.783, 9.136], [7.472, 2.227, 6.752], [0.985, 5.921, 4.42], [7.415, 1.604, 4.126], [9.207, 1.538, 0.888], [0.989, 4.14, 6.495], [8.815, 4.103, 1.0], [7.453, 4.155, 4.99], [7.587, 4.657, 7.62], [0.342, 8.035, 8.978], [6.362, 9.28, 3.142], [3.956, 1.151, 8.072], [5.304, 2.643, 5.325], [1.304, 6.634, 6.902], [5.923, 5.289, 1.074], [3.447, 3.68, 7.616], [2.666, 8.1, 8.664], [5.943, 10.172, 5.616], [9.312, 9.742, 2.211], [0.246, 6.229, 1.713], [4.367, 6.139, 3.159], [1.984, 1.763, 1.887], [7.031, 10.401, 0.905], [1.592, 5.81, 9.552], [1.491, 0.021, 8.099], [4.487, 9.604, 1.052], [5.165, 8.398, 7.356], [3.269, 9.843, 6.205], [2.027, 1.812, 6.404], [2.607, 9.654, 2.772], [0.417, 8.302, 3.766], [5.838, 2.96, 8.7], [3.053, 3.794, 4.971], [6.215, 7.773, 1.195], [1.912, 9.715, 0.212], [4.521, 8.083, 4.837], [3.345, 1.366, 4.059], [6.761, 6.492, 5.955], [2.748, 4.651, 1.364], [5.896, 6.549, 9.111], [8.753, 9.643, 4.711], [2.684, 7.506, 1.443], [8.466, 6.399, 3.011], [0.695, 0.505, 3.89], [8.193, 6.694, 0.091], [9.116, 9.573, 10.049], [9.337, 5.758, 5.937], [4.676, 3.345, 2.847], [3.583, 2.761, 10.1], [0.62, 3.176, 10.303]], "Si": [[1.556, 6.93, 8.456], [2.119, 0.829, 3.153], [7.346, 3.104, 8.114], [4.127, 2.79, 4.226], [2.726, 0.599, 7.182], [1.566, 9.23, 9.13], [4.239, 2.662, 8.661], [8.68, 0.046, 0.898], [7.801, 5.249, 6.137], [4.775, 9.184, 6.042], [9.981, 9.724, 3.693], [2.415, 3.372, 6.404], [6.468, 6.503, 0.167], [6.927, 2.606, 5.256], [2.968, 9.111, 1.277], [0.527, 5.561, 5.942], [9.441, 2.931, 0.105], [6.019, 9.349, 1.55]], "Y": [[2.759, 7.449, 3.874], [6.245, 7.021, 3.746]]}}, "run_times": ["a learned potential's quench at 7 K/ps in LAMMPS, 4 melts to a run, 4 runs (401 atoms): 4,812 to 4,901 s each on 4 vCPUs (AMD EPYC).", "a learned potential's quench of 6 small cells in LAMMPS (79 atoms): 186 s on 4 vCPUs (AMD EPYC).", "r²SCAN relaxation, 6 runs (79 to 82 atoms): 25 to 59 s each on 16 vCPUs (AMD EPYC, Intel Xeon).", "r²SCAN single point, 6 runs (79 to 82 atoms): 7 to 17 s each on 16 vCPUs (AMD EPYC, Intel Xeon).", "HSE06 single point, 6 runs (79 to 82 atoms): 21 to 32 s each on 16 vCPUs (AMD EPYC, Intel Xeon)."]}